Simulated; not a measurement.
{"title": "Cl dissolved in hexagonal VN, between its sites and at its vacancies", "series": ["Cl in conducting nitrides, at vacancies", "Cl in conducting nitrides, between the sites", "Light impurities in hexagonal VN, at N vacancies", "Light impurities in hexagonal VN, at V vacancies", "Light impurities in hexagonal VN, between the sites"], "method": "Plane-wave PAW DFT in VASP 6.6.1, in a neutral periodic cell of the ideal crystal, of fixed size, with no spin–orbit coupling. The supercells have no spin, though PBEsol tested the guest's main structures for a moment. The learned potentials PET-OMat-S 1.0 and PET-MAD-S 1.6 proposed structures and shaped the optimiser's steps, and give none of the values. r²SCAN relaxed them with quicker settings: a coarse 2×2×2 k-mesh, a smearing of 0.2 eV, a cutoff of 400 eV, and softer PAW datasets, some with fewer semicore shells. Those also gave the guest's force constants, by central differences with the host held still. Its final energies are single points at 500 eV, with the recommended or harder datasets, on a 6×5×5 mesh in the coarse mesh's density (Harris's energy), extrapolated from a smearing of 0.1 eV to none. For those each structure was given any symmetry that it had within 0.1 Å, and stretched to those datasets' lattice, which was relaxed at 800 eV. r²SCAN+rVV10, PBEsol and RPBE gave single points at those structures on the coarse mesh, stretched to each one's own lattice (for r²SCAN+rVV10 only to first order, by the pressure), and take r²SCAN's correction for the mesh and its force constants. Each relaxed its own gases and elements.", "search": "Each potential relaxed the guest from starts all over the crystal and within 2.8 Å of each vacancy, and shook the lowest forms. Forms with a neighbour of another element in the vacancy, and the guest at that neighbour's site, were also sought. r²SCAN screened the unlike low ones by single points, and relaxed the likeliest. A lower form can be missed, and the guest meets no other defect or guest. Twenty random cases were searched again, harder and from another seed but with the same potentials. They gave no lower interstitial, and one trap that was 0.04 eV lower. ", "definitions": "A solution energy is that of putting one guest atom in the crystal, in the lowest form found, and is positive where that costs energy. It's static unless it has the zero-point energies, of the guest and the gas alone. At a vacancy the guest may take the empty site or lie beside it, and the removed atom joins its own pure element (N₂ gas; body-centred cubic V), so those energies are lower in a crystal that is poor in that element, and the sites are not for one equilibrium. A binding energy is that gained when an interstitial guest meets a vacancy that is already there. A solubility is the guests per host atom in equilibrium with 1 bar of each named gas, for an ideal gas and guests that don't meet. Above about −2 it only says how far the guest's activity must fall for the solution to be dilute, and any compound that the guest forms with the host would cap it. Values at a temperature count the guest's own harmonic vibrations and its equivalent places, but not the host's vibrations, expansion, melting or changes of phase, which can be worth a decade or two. A relaxation volume is the defect's swelling of the crystal at a fixed shape: the rise in the cell's pressure times its volume, over the bulk modulus for an even scaling of the perfect crystal. A free crystal's can differ much where the crystal is anisotropic or its atoms shift under pressure, and a small one even in sign. The strain energy is roughly what the even swelling would release, and hasn't been taken off.", "known_errors": "We found no sound measurement for this sort of guest and host, so these values are unchecked. In tests, a still finer mesh moved solution and binding energies by up to 0.07 eV (6%) in eight cases, harder datasets at 600 eV by up to 0.04 eV (1%) in six, and a self-consistent density moved five solution energies by up to 0.03 eV (1%). Seventeen metals' vacancies were within 3% of a second program's. The fine mesh's own correction can be 0.6 eV (20 to 60%), so the other methods, which borrow it, aren't wholly independent. The cell's size wasn't tested. Relaxation volumes come from the coarse mesh, and were up to 12% off for five interstitials, and probably about 20% for copper's vacancy, though one doubtful test gave 50%.", "doubts": ["Some of these results are doubtful; see the notes after them."], "host": {"name": "hexagonal VN", "structure": "WC type", "space_group": "P-6m2 (187)", "r²SCAN lattice constants, Å": [2.731, 2.731, 2.638], "r²SCAN bulk modulus, under a uniform stretch with no relaxation, GPa": 360, "supercell": "128 sites, about 11 Å or more from their images", "formation energy, eV per atom": {"r²SCAN": -1.34, "r²SCAN+rVV10": -1.42, "PBEsol": -1.38, "RPBE": -0.97}, "r²SCAN mean Bader charges, e": {"V": 1.47, "N": -1.47}}, "forms": {"as an interstitial": {"solution energy, eV": {"from Cl₂ gas": {"static": {"r²SCAN": 8.59, "r²SCAN+rVV10": 8.56, "PBEsol": 8.27, "RPBE": 8.39}, "with zero-point energies": {"r²SCAN": 8.66, "r²SCAN+rVV10": 8.63, "PBEsol": 8.34, "RPBE": 8.46}}, "from HCl, leaving H₂": {"static": {"r²SCAN": 9.57, "r²SCAN+rVV10": 9.53, "PBEsol": 9.21, "RPBE": 9.3}, "with zero-point energies": {"r²SCAN": 9.6, "r²SCAN+rVV10": 9.56, "PBEsol": 9.24, "RPBE": 9.34}}}, "agreement": "r²SCAN, r²SCAN+rVV10, PBEsol and RPBE put the static solution energy from Cl₂ gas from 8.27 to 8.59 eV, a spread of 4% of r²SCAN's value.", "log₁₀ of the solubility in this form": {"under Cl₂": {"100 °C": {"r²SCAN": -121.4, "r²SCAN+rVV10": -121.0, "PBEsol": -117.1, "RPBE": -118.8}, "400 °C": {"r²SCAN": -69.4, "r²SCAN+rVV10": -69.2, "PBEsol": -67.0, "RPBE": -68.0}, "800 °C": {"r²SCAN": -45.3, "r²SCAN+rVV10": -45.1, "PBEsol": -43.8, "RPBE": -44.4}}, "under HCl and H₂": {"100 °C": {"r²SCAN": -134.7, "r²SCAN+rVV10": -134.2, "PBEsol": -129.9, "RPBE": -131.2}, "400 °C": {"r²SCAN": -77.0, "r²SCAN+rVV10": -76.7, "PBEsol": -74.3, "RPBE": -75.0}, "800 °C": {"r²SCAN": -50.2, "r²SCAN+rVV10": -50.0, "PBEsol": -48.5, "RPBE": -48.9}}}, "r²SCAN's lowest form": {"form": "The guest is on a site of N, 0.03 Å from its centre. Site with no atom of its own within 0.7 Å: N (2.7 Å from the guest). An atom of N (2.8 Å from the guest) lies off the sites, or shares one. An atom of N (2.8 Å from the guest) lies off the sites, or shares one.", "guest's nearest atoms' distances, Å": {"V": [2.2, 2.2, 2.2, 2.2, 2.21, 2.21], "N": [2.68, 2.68, 2.71, 2.75, 2.77, 2.78, 2.78, 2.78, 2.78]}, "guest's Bader charge, e": -0.89, "guest's Bader volume, Å³": 12.4, "quanta of the guest's vibrations, meV": [55, 57, 57], "relaxation volume, Å³": 20.7, "strain energy of the fixed cell, eV": 0.44, "atoms around the guest (x y z from it, Å)": "V -0.04 -1.70 -1.38; V -0.04 -1.70 1.38; V -1.49 0.83 -1.38; V -1.49 0.83 1.38; V 1.35 0.88 -1.51; V 1.35 0.88 1.51; N -0.05 -0.01 2.68; N -0.05 -0.01 -2.68; N 1.35 2.35 0.00; N 1.34 -2.40 0.00; N -1.42 2.37 0.00; N -2.78 0.01 0.00; N -1.40 -2.40 0.00; N 2.71 -0.01 -0.63; N 2.71 -0.01 0.63; V -0.04 3.16 -1.32; V -0.04 3.16 1.32; V -2.77 -1.58 -1.32; V -2.77 -1.58 1.32; V 2.71 -1.68 -1.43; V 2.71 -1.68 1.43"}}, "at the N vacancy": {"lone vacancy's formation energy, eV": {"r²SCAN": 3.84, "r²SCAN+rVV10": 4.07, "PBEsol": 3.89, "RPBE": 2.95}, "solution energy, with the making of the vacancy, eV": {"from Cl₂ gas": {"static": {"r²SCAN": 4.2, "r²SCAN+rVV10": 4.19, "PBEsol": 4.03, "RPBE": 3.98}, "with zero-point energies": {"r²SCAN": 4.27, "r²SCAN+rVV10": 4.26, "PBEsol": 4.1, "RPBE": 4.05}}, "from HCl, leaving H₂": {"static": {"r²SCAN": 5.18, "r²SCAN+rVV10": 5.15, "PBEsol": 4.97, "RPBE": 4.89}, "with zero-point energies": {"r²SCAN": 5.22, "r²SCAN+rVV10": 5.19, "PBEsol": 5.01, "RPBE": 4.93}}}, "binding energy, eV": {"static": {"r²SCAN": 8.23, "r²SCAN+rVV10": 8.44, "PBEsol": 8.13, "RPBE": 7.37}, "with zero-point energies": {"r²SCAN": 8.23, "r²SCAN+rVV10": 8.44, "PBEsol": 8.13, "RPBE": 7.37}}, "agreement": "r²SCAN, r²SCAN+rVV10, PBEsol and RPBE put the static binding energy from 7.37 to 8.44 eV, a spread of 13% of r²SCAN's value.", "log₁₀ of the vacancies per host atom that would trap half of the guests": {"100 °C": {"r²SCAN": -110.7, "r²SCAN+rVV10": -113.5, "PBEsol": -109.3, "RPBE": -99.0}, "400 °C": {"r²SCAN": -61.1, "r²SCAN+rVV10": -62.7, "PBEsol": -60.3, "RPBE": -54.7}, "800 °C": {"r²SCAN": -38.1, "r²SCAN+rVV10": -39.1, "PBEsol": -37.7, "RPBE": -34.1}}, "in r²SCAN": {"form": "The guest is on a site of N, 0.0 Å from its centre.", "guest's nearest atoms' distances, Å": {"V": [2.18, 2.18, 2.18, 2.18, 2.18, 2.18], "N": [2.66, 2.66, 2.75, 2.75, 2.75, 2.75, 2.75, 2.75]}, "guest's Bader charge, e": -0.9, "guest's Bader volume, Å³": 12.3, "quanta of the guest's vibrations, meV": [58, 58, 58], "relaxation volume, Å³": 8.7, "strain energy of the fixed cell, eV": 0.08, "atoms around the guest (x y z from it, Å)": "V 0.00 -1.69 -1.39; V 0.00 -1.69 1.39; V -1.46 0.84 -1.39; V -1.46 0.84 1.39; V 1.46 0.84 -1.39; V 1.46 0.84 1.39; N 0.00 0.00 2.66; N 0.00 0.00 -2.66; N 2.75 0.02 0.00; N -2.75 0.02 0.00; N -1.39 2.38 0.00; N 1.39 2.38 0.00; N 1.36 -2.39 0.00; N -1.36 -2.39 0.00; V 2.74 -1.58 -1.32; V 2.74 -1.58 1.32; V -2.74 -1.58 -1.32; V -2.74 -1.58 1.32; V 0.00 3.16 -1.32; V 0.00 3.16 1.32"}}, "at the V vacancy": {"lone vacancy's formation energy, eV": {"r²SCAN": 4.61, "r²SCAN+rVV10": 4.8, "PBEsol": 4.78, "RPBE": 4.02}, "solution energy, with the making of the vacancy, eV": {"from Cl₂ gas": {"static": {"r²SCAN": 9.64, "r²SCAN+rVV10": 9.55, "PBEsol": 9.03, "RPBE": 9.12}, "with zero-point energies": {"r²SCAN": 9.67, "r²SCAN+rVV10": 9.58, "PBEsol": 9.06, "RPBE": 9.15}}, "from HCl, leaving H₂": {"static": {"r²SCAN": 10.62, "r²SCAN+rVV10": 10.52, "PBEsol": 9.96, "RPBE": 10.03}, "with zero-point energies": {"r²SCAN": 10.62, "r²SCAN+rVV10": 10.52, "PBEsol": 9.96, "RPBE": 10.03}}}, "binding energy, eV": {"static": {"r²SCAN": 3.56, "r²SCAN+rVV10": 3.81, "PBEsol": 4.02, "RPBE": 3.29}, "with zero-point energies": {"r²SCAN": 3.59, "r²SCAN+rVV10": 3.85, "PBEsol": 4.06, "RPBE": 3.33}}, "agreement": "r²SCAN, r²SCAN+rVV10, PBEsol and RPBE put the static binding energy from 3.29 to 4.02 eV, a spread of 21% of r²SCAN's value.", "log₁₀ of the vacancies per host atom that would trap half of the guests": {"100 °C": {"r²SCAN": -49.0, "r²SCAN+rVV10": -52.3, "PBEsol": -55.2, "RPBE": -45.4}, "400 °C": {"r²SCAN": -27.5, "r²SCAN+rVV10": -29.3, "PBEsol": -31.0, "RPBE": -25.5}, "800 °C": {"r²SCAN": -17.5, "r²SCAN+rVV10": -18.7, "PBEsol": -19.7, "RPBE": -16.3}}, "in r²SCAN": {"form": "The guest is on a site of V, 0.3 Å from its centre.", "guest's nearest atoms' distances, Å": {"N": [2.1, 2.23, 2.3, 2.3, 2.44, 2.44], "V": [2.42, 2.54, 2.54]}, "guest's Bader charge, e": -0.22, "guest's Bader volume, Å³": 12.9, "quanta of the guest's vibrations, meV": [24, 32, 36], "relaxation volume, Å³": 7.2, "strain energy of the fixed cell, eV": 0.05, "atoms around the guest (x y z from it, Å)": "N 0.00 1.60 1.35; N 0.00 1.49 -1.66; N 1.53 -1.13 1.28; N -1.53 -1.13 1.28; V 0.00 -0.24 2.41; N 1.48 -1.10 -1.60; N -1.48 -1.10 -1.60; V -1.35 2.14 -0.17; V 1.35 2.14 -0.17; V 2.75 -0.27 -0.17; V -2.75 -0.27 -0.17; V 0.00 -0.25 -2.78; V 1.40 -2.62 -0.17; V -1.40 -2.62 -0.17; N 2.74 1.33 1.14; N -2.74 1.33 1.14; N 2.73 1.33 -1.48; N -2.73 1.33 -1.48"}}}, "notes_on_the_results": {"doubts": ["In the lowest interstitial at least one of the host's atoms has left its own site, which may take a high barrier. The values assume that such an atom stays near, though it may go off altogether and leave the guest with a vacancy. By the quicker settings, the guest in the undisturbed crystal lies about 4.6 eV higher, and would have a higher solution energy, a stronger binding to vacancies and perhaps a lower barrier, by up to that much.", "The fixed cell holds 0.44 eV of strain with the lowest interstitial, and in a larger one its energy would probably be lower by half of that or more."]}, "run_times": ["a perfect crystal, relaxed in r²SCAN in VASP, 3 runs (1 to 2 atoms): 64 to 182 s each on 32 vCPUs (AMD EPYC, Intel Xeon).", "a perfect crystal, relaxed in PBEsol in VASP, 2 runs (1 to 2 atoms): 40 to 72 s each on 32 vCPUs (AMD EPYC).", "a perfect crystal, relaxed in RPBE in VASP, 2 runs (1 to 2 atoms): 37 to 84 s each on 32 vCPUs (AMD EPYC, Intel Xeon).", "a perfect crystal, relaxed in r²SCAN+rVV10 in VASP, 2 runs (1 to 2 atoms): 110 to 111 s each on 32 vCPUs (AMD EPYC).", "a reference gas, relaxed in r²SCAN in VASP, with its vibrations, 4 runs (2 atoms): 197 to 351 s each on 16 vCPUs (AMD EPYC).", "a reference gas, relaxed in PBEsol in VASP, with its vibrations, 4 runs (2 atoms): 118 to 195 s each on 16 vCPUs (AMD EPYC).", "a reference gas, relaxed in RPBE in VASP, with its vibrations, 4 runs (2 atoms): 90 to 185 s each on 16 vCPUs (AMD EPYC).", "a reference gas, relaxed in r²SCAN+rVV10 in VASP, with its vibrations, 4 runs (2 atoms): 550 to 1,448 s each on 16 vCPUs (AMD EPYC).", "single points in r²SCAN and r²SCAN+rVV10 in VASP, with Bader charges by critic2, and r²SCAN's levels on the fine mesh, 10 runs (127 to 129 atoms): 1,849 to 9,542 s each on 32 vCPUs (AMD EPYC, Intel Xeon).", "a PBEsol single point in VASP, on the coarse mesh, 10 runs (127 to 129 atoms): 637 to 1,324 s each on 16 vCPUs (AMD EPYC, Intel Xeon).", "a RPBE single point in VASP, on the coarse mesh, 10 runs (127 to 129 atoms): 768 to 1,417 s each on 16 vCPUs (AMD EPYC, Intel Xeon).", "a search for forms and paths with the learned potential PET-OMat-S 1.0, which only proposes structures (129 atoms): 1,314 s on 8 vCPUs (Intel Xeon).", "a search for forms and paths with the learned potential PET-MAD-S 1.6, which only proposes structures (129 atoms): 5,106 s on 8 vCPUs (Intel Xeon).", "the choice of the next runs, with any further paths from the learned potential PET-OMat-S 1.0, 9 runs: 3 to 31 s each on 4 vCPUs (AMD EPYC, Intel Xeon).", "a r²SCAN single point in VASP, to screen a proposed structure, 60 runs (128 to 129 atoms): 522 to 1,228 s each on 16 vCPUs (AMD EPYC, Intel Xeon).", "a r²SCAN relaxation in VASP, with the guest's force constants, 5 runs (128 to 129 atoms): 1,668 to 5,471 s each on 32 vCPUs (AMD EPYC, Intel Xeon).", "a r²SCAN search for a saddle in VASP, with the guest's force constants and a descent to its ends, 5 runs (129 atoms): 2,655 to 12,287 s each on 32 vCPUs (AMD EPYC, Intel Xeon).", "a r²SCAN search for a saddle in VASP, from an elastic band, with the guest's force constants and a descent to its ends, 2 runs (129 atoms): 8,116 to 15,203 s each on 32 vCPUs (Intel Xeon).", "PBEsol single points in VASP, with and without spin, 4 runs (128 to 129 atoms): 1,689 to 2,568 s each on 16 vCPUs (AMD EPYC, Intel Xeon).", "a search for single sites' forms with the learned potential PET-MAD-S 1.6, which only proposes structures, 2 runs (127 atoms): 461 to 623 s each on 4 vCPUs (AMD EPYC).", "a search for single sites' forms with the learned potential PET-OMat-S 1.0, which only proposes structures, 2 runs (127 atoms): 341 to 528 s each on 4 vCPUs (AMD EPYC).", "a r²SCAN relaxation in VASP, 2 runs (127 atoms): 868 to 1,062 s each on 32 vCPUs (AMD EPYC).", "a search for the guest's forms at a vacancy with the learned potential PET-OMat-S 1.0, which only proposes structures, 4 runs (128 atoms): 113 to 199 s each on 8 vCPUs (AMD EPYC, Intel Xeon).", "a search for the guest's forms at a vacancy with the learned potential PET-MAD-S 1.6, which only proposes structures, 2 runs (128 atoms): 187 to 211 s each on 8 vCPUs (Intel Xeon)."]}